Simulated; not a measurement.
{"material": "I4₁/amd HfSiO₄(110) on P4₂/mnm MnF₂(101)", "family": "junctions of semiconductors and insulators", "design": {"substrate": "MnF2", "film": "HfSiO4", "fit": 1}, "method": "One abrupt interface between two stoichiometric slabs in vacuum, at 0 K, with the film strained to the substrate. Indices are on the axes of each space group's standard setting. Each crystal was relaxed beforehand in r²SCAN+rVV10 in VASP. The learned potential PET-MAD ranked its faces and endings, and with D3 chose the arrangement, and but for magnetic metals and some other magnets set the film's thinning and inner displacements and each slab's far face, which DFT holds as they are. r²SCAN+rVV10 in our DFT code (PAW, 480 eV, dipole correction) relaxed up to 6 Å on each side of the interface, and the same atoms of each slab alone, for up to three pairs of endings. The values are those of the pair with the highest work of separation less the cost of its two cuts, which is the potential's less what the bare slabs gain in DFT. Band edges are those of the unstrained bulk crystals in HSE06, plus any spin–orbit shift from r²SCAN in VASP, lined up by the atoms' potentials in each slab's middle, and followed to the interface along any field there.", "check_against_measurements": {"summary": "The valence offsets were compared with published measurements on 103 pairs, whatever face was measured, and the conduction offsets on 40, many of them derived from measured gaps. They were 0.91 and 0.93 eV off (root mean square). Half of the valence offsets were within 0.38 eV, but 19 missed by over 1 eV, and the worst by 3.9 eV. Sorted afterwards, those with a face that is said to be made neutral by a partly filled plane, or with a warning of a field, did no better than predicting no change, and those with a gap of over 6 eV were about 1.2 eV off. The work and the dipole are unchecked. About a fifth of the library was added after this comparison: most of its magnets, ordered alloys and semimetals, every crystal of over 24 atoms, and those with Pr, Nd or a noble gas.", "properties": {"valence offset": {"bar": "missed, with a mean error in a change of 0.92 eV, against a bar of 0.35 and 1.76 for predicting no change", "least_change_taken_as_resolved": "0.95 eV"}, "conduction offset": {"bar": "missed, with a mean error in a change of 0.70 eV, against a bar of 0.35 and 1.42 for predicting no change", "least_change_taken_as_resolved": "0.95 eV"}}}, "warnings": ["HSE06 can miss a magnet's gap by over 1 eV. It makes those of iron(III)'s and chromium(III)'s oxides too wide, and those of manganese(II)'s compounds too narrow.", "Nothing tests how far the two crystals would react in time, or whether this interface could be grown. Other faces, endings or oxygen contents can give very different values."], "caution": "Some of these results are doubtful; see the notes after them.", "substrate": {"formula": "MnF2", "space_group": "P4_2/mnm", "lattice_lengths_A": [4.835, 4.835, 3.29], "face": "(101)", "cells_in_the_ending": 1, "outer_planes_before_relaxing": "F₂, Mn₂ at 0.8 Å, F₂ at 1.7 Å, F₂ at 2.7 Å", "on_the_relaxed_bare_face": "each element's outermost atom lies at a depth of 0.0 Å for F and 0.8 Å for Mn", "space_group_note": "The group is that without the spins. The cell was relaxed in a magnetic order of lower symmetry.", "hse06_gap_eV": 4.82, "r2scan_rvv10_gap_without_spin_orbit_coupling_eV": 2.88, "spin_orbit_coupling_included": false, "bare_ionisation_energy_eV": 7.04, "bare_electron_affinity_eV": 2.23}, "film": {"formula": "HfSiO4", "space_group": "I4_1/amd", "lattice_lengths_A": [6.557, 6.557, 5.963], "face": "(110)", "cells_in_the_ending": 1, "outer_planes_before_relaxing": "O₂, HfSi at 0.9 Å, O₂ at 1.7 Å, O₂ at 2.3 Å", "on_the_relaxed_bare_face": "each element's outermost atom lies at a depth of 0.0 Å for O, 0.8 Å for Si and 1.1 Å for Hf", "note": "The lattice lengths are the unstrained crystal's, and the bare levels the strained film's.", "hse06_gap_eV": 7.29, "r2scan_rvv10_gap_without_spin_orbit_coupling_eV": 6.06, "spin_orbit_coupling_included": true, "bare_ionisation_energy_eV": 9.58, "bare_electron_affinity_eV": 2.29}, "fit": "2 cells of HfSiO₄(110) on 2 of MnF₂(101), with [001] along [10-1], in 56.6 Å² and 180 atoms; the film is strained by +4.3% and −1.9% in the plane and −1.8% along its normal", "values": {"valence_offset_eV": -0.86, "conduction_offset_eV": 1.61, "work_of_separation_J_per_m2": 1.24, "shortest_distance_across_A": 1.97, "interface_dipole_eV": 1.67, "alignment": "straddling (type I), with the lower conduction edge in MnF₂ and the higher valence edge in MnF₂"}, "standard_errors": {}, "definitions": {"valence_offset_eV": "The film's valence edge less the substrate's.", "conduction_offset_eV": "The film's conduction edge less the substrate's.", "work_of_separation_J_per_m2": "The energy to part the interface into two relaxed slabs, with the film still strained.", "shortest_distance_across_A": "The shortest distance between an atom of the substrate and one of the film.", "interface_dipole_eV": "How far joining raises the film's levels against the substrate's, from where a common vacuum level puts them."}, "search": ["the learned potential PET-MAD, with D3's dispersion, relaxed 32 placings, and has a work of separation of 0.91 J/m² for this one", "MnF₂ ends, before relaxing and in one cell of its face, in F₂, Mn₂ at 0.8 Å, F₂ at 1.7 Å, F₂ at 2.7 Å", "HfSiO₄ ends, before relaxing and in one cell of its face, in O₂, HfSi at 0.9 Å, O₂ at 1.7 Å, O₂ at 2.3 Å", "the potential has no spin, and was given Zn in place of Mn", "in the search, magnetic MnF₂ kept its bulk's structure throughout"], "other_endings": [], "bonding": "shortest distance across 1.97 Å (O–Mn, the film's atom first); contacts within 1.17 times their covalent radii and 0.7 Å of both atoms' shortest: O–Mn 5.3 per nm² at 1.97–2.20 Å, Hf–F 7.1 per nm² at 2.09–2.29 Å", "magnetism": ["bulk MnF₂ is antiferromagnetic, with 4.6 µB on Mn, which came lowest from 7 collinear starts in VASP's r²SCAN before it was relaxed, by 15 meV for each magnetic atom; longer and non-collinear orders weren't tried, and the real crystal's may differ", "in our DFT code's spheres, which differ from VASP's, its magnetic atoms nearest the interface have 4.0 µB on Mn, against 4.1 µB on Mn at the bare face; inside the slab they have 4.2 µB on Mn", "MnF₂'s cells are counted as magnetic ones, and its slab's moments needn't cancel", "with spins started as in the bulk, the joined cell has 0.0 µB, and its parts 0.0"], "moments_of_the_structures_atoms_bohr_magnetons": [0.0, -0.0, 4.17, -4.17, -0.03, 0.03, -0.03, 0.03, 4.2, -4.2, -0.03, 0.03, -0.03, 0.03, 4.2, -4.2, -0.03, 0.03, -0.03, 0.03, 4.2, -4.2, -0.03, 0.03, -0.03, 0.03, 4.2, -4.2, -0.03, 0.02, -0.03, 0.03, 4.16, -4.17, -0.03, 0.02, -0.04, 0.02, 4.04, -4.02, 0.05, -0.0, 0.0, -0.0, 4.17, -4.17, -0.03, 0.03, -0.03, 0.03, 4.2, -4.2, -0.03, 0.03, -0.03, 0.03, 4.2, -4.2, -0.03, 0.03, -0.03, 0.03, 4.2, -4.2, -0.03, 0.03, -0.03, 0.03, 4.2, -4.2, -0.03, 0.03, -0.03, 0.02, 4.2, -4.2, -0.03, 0.02, -0.03, -0.0, 4.03, -4.01, -0.04, 0.02, -0.0, -0.0, -0.0, 0.0, 0.0, 0.0, 0.0, 0.0, 0.0, -0.0, -0.0, -0.0, 0.0, 0.0, -0.0, 0.0, 0.0, -0.0, 0.0, 0.0, 0.0, -0.0, 0.0, 0.0, 0.0, 0.0, 0.0, 0.0, 0.0, -0.0, -0.0, 0.0, -0.0, -0.0, -0.0, 0.0, -0.0, 0.0, -0.0, 0.0, -0.0, 0.0, -0.0, 0.0, 0.0, 0.0, -0.03, 0.03, -0.0, 0.0, 0.0, 0.0, 0.0, 0.0, 0.0, 0.0, 0.0, -0.0, -0.0, -0.0, -0.0, 0.0, -0.0, 0.0, -0.0, 0.0, -0.0, -0.0, 0.0, -0.0, 0.0, 0.0, 0.0, 0.0, -0.0, 0.0, 0.0, 0.0, -0.0, 0.0, 0.0, 0.0, -0.0, 0.0, 0.0, 0.0, 0.0, 0.0, 0.0, -0.0, -0.0, -0.0, 0.0, -0.0, 0.01, -0.02], "structure": {"cell_A": [[0.0, 5.848, 0.0], [-9.671, 0.0, 0.0], [0.0, 0.0, 50.4]], "symbols": "F F Mn Mn F F F F Mn Mn F F F F Mn Mn F F F F Mn Mn F F F F Mn Mn F F F F Mn Mn F F F F Mn Mn F F F F Mn Mn F F F F Mn Mn F F F F Mn Mn F F F F Mn Mn F F F F Mn Mn F F F F Mn Mn F F F F Mn Mn F F O O Hf Si O O O O Hf Si O O O O Hf Si O O O O Hf Si O O O O Hf Si O O O O Hf Si O O O O Hf Si O O O O Hf Si O O O O Hf Si O O O O Hf Si O O O O Hf Si O O O O Hf Si O O O O Hf Si O O O O Hf Si O O O O Hf Si O O O O Hf Si O O", "substrate_atoms": 84, "positions_from_the_learned_potential_A": [[-3.37, 4.04, 6.77], [-3.89, 1.11, 6.77], [-0.0, 5.25, 7.6], [-2.42, 2.33, 7.6], [-1.47, 0.62, 8.42], [-0.95, 3.55, 8.42], [-3.37, 2.19, 9.49], [-3.89, 5.11, 9.49], [-0.0, 3.4, 10.32], [-2.42, 0.48, 10.32], [-1.47, 4.62, 11.14], [-0.95, 1.69, 11.14], [-3.37, 0.34, 12.21], [-3.89, 3.26, 12.21], [0.0, 1.55, 13.04], [-2.42, 4.48, 13.04], [-1.47, 2.77, 13.86], [-0.95, 5.69, 13.86], [-3.37, 4.34, 14.93], [-3.89, 1.41, 14.93], [0.0, 5.55, 15.76], [-2.42, 2.63, 15.76], [-1.47, 0.92, 16.58], [-0.95, 3.84, 16.58], [-3.37, 2.49, 17.65], [-3.89, 5.41, 17.65], [0.0, 3.7, 18.48], [-2.42, 0.78, 18.48], [-1.47, 4.92, 19.3], [-0.95, 1.99, 19.3], [-3.37, 0.64, 20.37], [-3.89, 3.56, 20.37], [0.0, 1.85, 21.2], [-2.42, 4.77, 21.2], [-1.47, 3.07, 22.02], [-0.95, 0.14, 22.02], [-3.37, 4.63, 23.09], [-3.89, 1.71, 23.09], [-4.84, -0.0, 23.92], [-2.42, 2.92, 23.92], [-1.47, 1.22, 24.74], [-0.95, 4.14, 24.74], [-8.2, 4.04, 6.77], [-8.72, 1.11, 6.77], [-4.84, 5.25, 7.6], [-7.25, 2.33, 7.6], [-6.31, 0.62, 8.42], [-5.78, 3.55, 8.42], [-8.2, 2.19, 9.49], [-8.72, 5.11, 9.49], [-4.84, 3.4, 10.32], [-7.25, 0.48, 10.32], [-6.31, 4.62, 11.14], [-5.78, 1.69, 11.14], [-8.2, 0.34, 12.21], [-8.72, 3.26, 12.21], [-4.84, 1.55, 13.04], [-7.25, 4.48, 13.04], [-6.31, 2.77, 13.86], [-5.78, 5.69, 13.86], [-8.2, 4.34, 14.93], [-8.72, 1.41, 14.93], [-4.84, 5.55, 15.76], [-7.25, 2.63, 15.76], [-6.31, 0.92, 16.58], [-5.78, 3.84, 16.58], [-8.2, 2.49, 17.65], [-8.72, 5.41, 17.65], [-4.84, 3.7, 18.48], [-7.25, 0.78, 18.48], [-6.31, 4.92, 19.3], [-5.78, 1.99, 19.3], [-8.2, 0.64, 20.37], [-8.72, 3.56, 20.37], [-4.84, 1.85, 21.2], [-7.25, 4.77, 21.2], [-6.31, 3.07, 22.02], [-5.78, 0.14, 22.02], [-8.2, 4.63, 23.09], [-8.72, 1.71, 23.09], [0.0, 0.0, 23.92], [-7.25, 2.92, 23.92], [-6.31, 1.22, 24.74], [-5.78, 4.14, 24.74], [-6.6, 1.53, 43.63], [-0.56, 1.21, 43.62], [-6.0, 5.75, 42.54], [-6.0, 2.83, 42.84], [-5.01, 1.87, 41.89], [-2.17, 0.86, 41.89], [-4.48, 5.35, 41.22], [-2.69, 3.24, 41.22], [-3.58, 1.37, 40.41], [-8.42, 1.37, 40.37], [-2.71, 5.35, 39.52], [-4.45, 3.24, 39.52], [-2.04, 1.78, 38.97], [-5.13, 0.96, 38.97], [-6.0, 2.83, 38.1], [-6.0, 5.75, 38.11], [-0.32, 1.76, 37.23], [-6.85, 0.97, 37.24], [-4.43, 2.43, 36.7], [-2.74, 0.3, 36.7], [-8.42, 1.37, 35.83], [-3.58, 1.37, 35.83], [-2.71, 2.43, 34.97], [-4.45, 0.31, 34.96], [-6.87, 1.77, 34.42], [-0.3, 0.97, 34.41], [-6.0, 5.76, 33.55], [-6.0, 2.83, 33.55], [-5.16, 1.76, 32.68], [-2.02, 0.97, 32.68], [-4.43, 5.36, 32.14], [-2.74, 3.23, 32.15], [-3.58, 1.37, 31.28], [-8.42, 1.37, 31.27], [-2.71, 5.35, 30.4], [-4.46, 3.24, 30.41], [-2.01, 1.76, 29.84], [-5.15, 0.97, 29.88], [-6.02, 2.84, 28.98], [-6.01, 5.76, 29.03], [-0.26, 1.79, 28.08], [-6.88, 0.93, 28.12], [-4.53, 2.34, 27.57], [-2.62, 0.42, 27.54], [-3.62, 4.35, 26.86], [-3.56, 1.42, 26.6], [-3.11, 2.74, 25.75], [-4.13, 0.15, 25.75], [-1.76, 4.45, 43.63], [-5.4, 4.13, 43.62], [-1.17, 2.83, 42.54], [-1.17, 5.75, 42.84], [-0.17, 4.79, 41.89], [-7.0, 3.79, 41.89], [-9.32, 2.42, 41.22], [-7.52, 0.31, 41.22], [-8.42, 4.29, 40.41], [-3.58, 4.29, 40.37], [-7.55, 2.42, 39.52], [-9.29, 0.31, 39.52], [-6.87, 4.7, 38.97], [-0.29, 3.88, 38.97], [-1.17, 5.76, 38.1], [-1.17, 2.83, 38.11], [-5.16, 4.69, 37.23], [-2.02, 3.9, 37.24], [-9.27, 5.36, 36.7], [-7.57, 3.23, 36.7], [-3.58, 4.29, 35.83], [-8.42, 4.29, 35.83], [-7.55, 5.35, 34.97], [-9.29, 3.23, 34.96], [-2.03, 4.69, 34.42], [-5.13, 3.89, 34.41], [-1.17, 2.83, 33.55], [-1.17, 5.75, 33.55], [-0.32, 4.69, 32.68], [-6.85, 3.9, 32.68], [-9.27, 2.43, 32.14], [-7.57, 0.3, 32.15], [-8.42, 4.29, 31.28], [-3.58, 4.29, 31.27], [-7.55, 2.42, 30.4], [-9.28, 0.32, 30.4], [-6.86, 4.71, 29.89], [-0.3, 3.87, 29.86], [-1.15, 5.74, 28.97], [-1.15, 2.82, 28.98], [-5.11, 4.72, 28.17], [-2.07, 3.87, 28.14], [-9.41, 5.17, 27.55], [-7.45, 3.38, 27.57], [-8.37, 1.29, 26.78], [-8.46, 4.22, 26.54], [-8.12, 5.52, 25.61], [-8.69, 2.88, 25.61]], "relaxed_positions_A": [[-3.37, 4.04, 6.77], [-3.89, 1.11, 6.77], [0.0, 5.25, 7.6], [-2.42, 2.33, 7.6], [-1.47, 0.62, 8.42], [-0.95, 3.55, 8.42], [-3.37, 2.19, 9.49], [-3.89, 5.11, 9.49], [0.0, 3.4, 10.32], [-2.42, 0.48, 10.32], [-1.47, 4.62, 11.14], [-0.95, 1.69, 11.14], [-3.37, 0.34, 12.21], [-3.89, 3.26, 12.21], [0.0, 1.55, 13.04], [-2.42, 4.48, 13.04], [-1.47, 2.77, 13.86], [-0.95, 5.69, 13.86], [-3.37, 4.34, 14.93], [-3.89, 1.41, 14.93], [0.0, 5.55, 15.76], [-2.42, 2.63, 15.76], [-1.47, 0.92, 16.58], [-0.95, 3.84, 16.58], [-3.37, 2.49, 17.65], [-3.89, 5.41, 17.65], [0.0, 3.7, 18.48], [-2.42, 0.78, 18.48], [-1.47, 4.92, 19.3], [-0.95, 1.99, 19.3], [-3.45, 0.62, 20.34], [-3.84, 3.48, 20.32], [-0.05, 1.79, 21.24], [-2.46, 4.79, 21.16], [-1.42, 3.14, 22.17], [-1.13, 0.17, 22.2], [-3.67, 4.51, 22.8], [-3.9, 1.55, 23.04], [-5.04, -0.13, 23.93], [-2.63, 2.96, 23.84], [-0.35, 1.02, 25.33], [-2.08, 4.8, 24.95], [-8.2, 4.04, 6.77], [-8.72, 1.11, 6.77], [-4.84, 5.25, 7.6], [-7.25, 2.33, 7.6], [-6.31, 0.62, 8.42], [-5.78, 3.55, 8.42], [-8.2, 2.19, 9.49], [-8.72, 5.11, 9.49], [-4.84, 3.4, 10.32], [-7.25, 0.48, 10.32], [-6.31, 4.62, 11.14], [-5.78, 1.69, 11.14], [-8.2, 0.34, 12.21], [-8.72, 3.26, 12.21], [-4.84, 1.55, 13.04], [-7.25, 4.48, 13.04], [-6.31, 2.77, 13.86], [-5.78, 5.69, 13.86], [-8.2, 4.34, 14.93], [-8.72, 1.41, 14.93], [-4.84, 5.55, 15.76], [-7.25, 2.63, 15.76], [-6.31, 0.92, 16.58], [-5.78, 3.84, 16.58], [-8.2, 2.49, 17.65], [-8.72, 5.41, 17.65], [-4.84, 3.7, 18.48], [-7.25, 0.78, 18.48], [-6.31, 4.92, 19.3], [-5.78, 1.99, 19.3], [-8.3, 0.57, 20.31], [-8.7, 3.46, 20.34], [-4.89, 1.87, 21.24], [-7.3, 4.77, 21.15], [-6.3, 3.18, 22.15], [-6.0, 0.23, 22.14], [-8.51, 4.54, 22.86], [-8.67, 1.54, 22.98], [-0.23, -0.44, 24.04], [-7.58, 3.0, 23.86], [-6.78, 1.89, 25.26], [-4.85, 3.88, 25.01], [-6.59, 1.58, 43.5], [-0.55, 1.26, 43.49], [-5.99, 5.8, 42.41], [-5.99, 2.88, 42.71], [-5.0, 1.92, 41.75], [-2.16, 0.92, 41.76], [-4.47, 5.4, 41.08], [-2.68, 3.29, 41.09], [-3.57, 1.42, 40.28], [-8.41, 1.42, 40.24], [-2.7, 5.4, 39.39], [-4.44, 3.29, 39.39], [-2.03, 1.83, 38.84], [-5.12, 1.01, 38.84], [-5.99, 2.88, 37.97], [-5.99, 5.81, 37.98], [-0.31, 1.82, 37.1], [-6.84, 1.02, 37.1], [-4.42, 2.48, 36.56], [-2.73, 0.35, 36.57], [-8.41, 1.42, 35.7], [-3.57, 1.42, 35.69], [-2.7, 2.48, 34.83], [-4.44, 0.36, 34.83], [-6.86, 1.82, 34.28], [-0.28, 1.02, 34.28], [-5.99, 5.81, 33.42], [-5.99, 2.88, 33.42], [-5.15, 1.82, 32.55], [-2.01, 1.02, 32.55], [-4.42, 5.41, 32.01], [-2.73, 3.28, 32.01], [-3.57, 1.42, 31.14], [-8.41, 1.42, 31.14], [-2.69, 5.4, 30.28], [-4.46, 3.29, 30.28], [-2.03, 1.82, 29.71], [-5.12, 1.01, 29.71], [-6.0, 2.88, 28.86], [-6.0, 5.81, 28.86], [-0.25, 1.84, 28.0], [-6.89, 1.01, 28.01], [-4.47, 2.47, 27.45], [-2.67, 0.37, 27.44], [-3.57, 4.35, 26.63], [-3.56, 1.43, 26.59], [-2.73, 2.53, 25.76], [-4.35, 0.32, 25.73], [-1.75, 4.5, 43.5], [-5.39, 4.18, 43.49], [-1.16, 2.88, 42.41], [-1.16, 5.81, 42.71], [-0.16, 4.85, 41.75], [-6.99, 3.84, 41.76], [-9.31, 2.47, 41.08], [-7.51, 0.36, 41.09], [-8.41, 4.34, 40.28], [-3.57, 4.34, 40.24], [-7.53, 2.48, 39.39], [-9.28, 0.36, 39.39], [-6.86, 4.75, 38.84], [-0.28, 3.93, 38.84], [-1.15, 5.81, 37.97], [-1.16, 2.88, 37.98], [-5.15, 4.74, 37.1], [-2.01, 3.95, 37.1], [-9.26, 5.41, 36.56], [-7.56, 3.28, 36.57], [-3.57, 4.34, 35.7], [-8.41, 4.34, 35.69], [-7.54, 5.4, 34.83], [-9.28, 3.28, 34.83], [-2.02, 4.74, 34.28], [-5.12, 3.94, 34.28], [-1.15, 2.88, 33.42], [-1.16, 5.81, 33.42], [-0.31, 4.74, 32.55], [-6.84, 3.95, 32.55], [-9.26, 2.48, 32.01], [-7.56, 0.35, 32.01], [-8.41, 4.34, 31.14], [-3.57, 4.34, 31.14], [-7.53, 2.47, 30.29], [-9.29, 0.36, 30.28], [-6.87, 4.75, 29.72], [-0.28, 3.93, 29.73], [-1.14, 5.8, 28.86], [-1.14, 2.88, 28.86], [-5.12, 4.75, 27.99], [-2.03, 3.94, 28.01], [-9.31, 5.35, 27.43], [-7.51, 3.33, 27.43], [-8.39, 1.42, 26.58], [-8.37, 4.37, 26.52], [-7.69, 5.5, 25.59], [-9.03, 3.29, 25.49]], "largest_force_eV_per_A": 0.076}, "notes_on_the_results": {"warnings": ["The joined cell has rearranged, moving an atom of F in MnF₂ by 1.3 Å, and another search could end elsewhere.", "The crystals have begun to react or mix, and the values include that. These atoms have lost at least half of their shortest bonds to their own crystal, and are bonded to the other: 2 F of MnF₂ (from Mn to Hf)."]}, "run_times": ["structure search with the learned potential PET-MAD and D3 (180 atoms): 582 s on 16 vCPUs (AMD EPYC).", "r²SCAN+rVV10 potentials and edges of a bulk crystal in our DFT code, 2 runs (6 to 12 atoms): 6 to 7 s each on 16 vCPUs (AMD EPYC).", "HSE06 band edges of a bulk crystal in our DFT code, 2 runs (6 to 12 atoms): 20 to 29 s each on 16 vCPUs (Intel Xeon).", "r²SCAN+rVV10 relaxation of a slab in our DFT code, 5 runs (84 to 180 atoms): 82 to 3,842 s each on 16 vCPUs (AMD EPYC, Intel Xeon).", "r²SCAN+rVV10 single point of a slab in our DFT code, 3 runs (84 to 180 atoms): 35 to 400 s each on 16 vCPUs (AMD EPYC)."]}